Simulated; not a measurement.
{"series": "Ordered monolayers: R = octyl; bare GaN(10-10); 2.43 molecules per nm²", "what_changes": "the head", "about": "These values are gathered from the members' own records, and the series may have further members that aren't given here. A pair of members is compared in the methods that have both. The methods disagree on it if two put it in opposite orders, each by more than any stated margin, and it's otherwise too close to tell if one is within that margin. Signs are counted likewise. A percentage is null where the mean size is within the margin. Agreement between methods doesn't show that they're right.", "quantities": [{"quantity": "the energy of the equation, per molecule, in eV", "methods_and_checks": ["Plane-wave PAW DFT in VASP 6.6.1, at 0 K with no vibrations. rev-vdW-DF2 relaxed the structures, and r²SCAN+rVV10, optB88-vdW and BEEF-vdW are single points on those. These calculations missed our marks against measured monolayers, as their changes of work function are off by 69 to 87%, mostly too negative, and their energies are unchecked. A second, harder search of 55 random layers found a packing over 0.1 eV lower for 3 of them, by up to 0.3 eV (16%). It moved their changes of work function, which depend strongly on the packing, by about 0.14 eV (12%) on average, and by up to 1.6 eV."], "members": [{"member": "R–COOH → RCOO* + H*", "rev-vdW-DF2": -3.94, "r²SCAN+rVV10": -4.27, "optB88-vdW": -4.32, "BEEF-vdW": -3.63}, {"member": "R–NH₂ → RNH₂*", "note": "Protons moved as it relaxed. In each cell the molecules have given 2 to the face, where by the equation they give none. The values are of the relaxed structure.", "rev-vdW-DF2": -2.56, "r²SCAN+rVV10": -2.77, "optB88-vdW": -2.87, "BEEF-vdW": -2.22}, {"member": "R–OH → RO* + H*", "rev-vdW-DF2": -2.93, "r²SCAN+rVV10": -3.14, "optB88-vdW": -3.26, "BEEF-vdW": -2.69}, {"member": "R–PO(OH)₂ → RPO₃H* + H*", "note": "Protons moved as it relaxed. In each cell the molecules have given 4 to the face, where by the equation they give 2. The values are of the relaxed structure.", "rev-vdW-DF2": -5.6, "r²SCAN+rVV10": -6.02, "optB88-vdW": -6.02, "BEEF-vdW": -5.26}, {"member": "R–SH → RS* + H*", "rev-vdW-DF2": -3.24, "r²SCAN+rVV10": -3.44, "optB88-vdW": -3.55, "BEEF-vdW": -2.99}, {"member": "R–SO₃H → RSO₃* + H*", "rev-vdW-DF2": -4.29, "r²SCAN+rVV10": -4.64, "optB88-vdW": -4.69, "BEEF-vdW": -4.0}], "agreement": {"margin": 0.1, "all methods": {"on_each_member's_sign": {"agree": 6, "disagree": 0}, "on_each_pair's_order": {"agree": 15, "disagree": 0}}, "r²SCAN+rVV10 against rev-vdW-DF2": {"on_each_member's_sign": {"agree": 6, "disagree": 0}, "on_each_pair's_order": {"agree": 15, "disagree": 0}, "mean_difference": -0.287, "mean_absolute_difference_as_percent_of_the_mean_size": 7.6, "mean_absolute_difference_in_changes_between_members_as_percent_of_their_mean_size": 8.2}, "optB88-vdW against rev-vdW-DF2": {"on_each_member's_sign": {"agree": 6, "disagree": 0}, "on_each_pair's_order": {"agree": 15, "disagree": 0}, "mean_difference": -0.358, "mean_absolute_difference_as_percent_of_the_mean_size": 9.5, "mean_absolute_difference_in_changes_between_members_as_percent_of_their_mean_size": 4.4}, "BEEF-vdW against rev-vdW-DF2": {"on_each_member's_sign": {"agree": 6, "disagree": 0}, "on_each_pair's_order": {"agree": 15, "disagree": 0}, "mean_difference": 0.295, "mean_absolute_difference_as_percent_of_the_mean_size": 7.8, "mean_absolute_difference_in_changes_between_members_as_percent_of_their_mean_size": 4.0}}}, {"quantity": "the change of work function, in eV", "methods_and_checks": ["Plane-wave PAW DFT in VASP 6.6.1, at 0 K with no vibrations. rev-vdW-DF2 relaxed the structures, and r²SCAN+rVV10, optB88-vdW and BEEF-vdW are single points on those. These calculations missed our marks against measured monolayers, as their changes of work function are off by 69 to 87%, mostly too negative, and their energies are unchecked. A second, harder search of 55 random layers found a packing over 0.1 eV lower for 3 of them, by up to 0.3 eV (16%). It moved their changes of work function, which depend strongly on the packing, by about 0.14 eV (12%) on average, and by up to 1.6 eV."], "members": [{"member": "R–COOH → RCOO* + H*", "rev-vdW-DF2": -1.18, "r²SCAN+rVV10": -1.16, "optB88-vdW": -1.17, "BEEF-vdW": -1.1}, {"member": "R–NH₂ → RNH₂*", "note": "Protons moved as it relaxed. In each cell the molecules have given 2 to the face, where by the equation they give none. The values are of the relaxed structure.", "rev-vdW-DF2": -0.59, "r²SCAN+rVV10": -0.54, "optB88-vdW": -0.57, "BEEF-vdW": -0.49}, {"member": "R–OH → RO* + H*", "rev-vdW-DF2": -0.29, "r²SCAN+rVV10": -0.24, "optB88-vdW": -0.28, "BEEF-vdW": -0.2}, {"member": "R–PO(OH)₂ → RPO₃H* + H*", "note": "Protons moved as it relaxed. In each cell the molecules have given 4 to the face, where by the equation they give 2. The values are of the relaxed structure.", "rev-vdW-DF2": 0.72, "r²SCAN+rVV10": 0.84, "optB88-vdW": 0.74, "BEEF-vdW": 0.88}, {"member": "R–SH → RS* + H*", "rev-vdW-DF2": -0.74, "r²SCAN+rVV10": -0.69, "optB88-vdW": -0.72, "BEEF-vdW": -0.64}, {"member": "R–SO₃H → RSO₃* + H*", "rev-vdW-DF2": -0.11, "r²SCAN+rVV10": -0.05, "optB88-vdW": -0.1, "BEEF-vdW": -0.03}], "agreement": {"margin": 0.3, "all methods": {"on_each_member's_sign": {"agree": 4, "disagree": 0, "too_close_to_tell": 2}, "on_each_pair's_order": {"agree": 12, "disagree": 0, "too_close_to_tell": 3}}, "r²SCAN+rVV10 against rev-vdW-DF2": {"on_each_member's_sign": {"agree": 4, "disagree": 0, "too_close_to_tell": 2}, "on_each_pair's_order": {"agree": 12, "disagree": 0, "too_close_to_tell": 3}, "mean_difference": 0.0583, "mean_absolute_difference_as_percent_of_the_mean_size": 9.6, "mean_absolute_difference_in_changes_between_members_as_percent_of_their_mean_size": 4.5}, "optB88-vdW against rev-vdW-DF2": {"on_each_member's_sign": {"agree": 4, "disagree": 0, "too_close_to_tell": 2}, "on_each_pair's_order": {"agree": 12, "disagree": 0, "too_close_to_tell": 3}, "mean_difference": 0.015, "mean_absolute_difference_as_percent_of_the_mean_size": 2.5, "mean_absolute_difference_in_changes_between_members_as_percent_of_their_mean_size": 0.8}, "BEEF-vdW against rev-vdW-DF2": {"on_each_member's_sign": {"agree": 4, "disagree": 0, "too_close_to_tell": 2}, "on_each_pair's_order": {"agree": 12, "disagree": 0, "too_close_to_tell": 3}, "mean_difference": 0.102, "mean_absolute_difference_as_percent_of_the_mean_size": 16.8, "mean_absolute_difference_in_changes_between_members_as_percent_of_their_mean_size": 4.0}}}]}